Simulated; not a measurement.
{"subject": "Diffusion of the W interstitial along the (112)[1-10] symmetric tilt boundary of WSi2 (C11b)", "series": ["Interstitials diffusing along the (112)[1-10] symmetric tilt boundary of WSi2 (C11b), in which the moving element changes", "Diffusion of the W interstitial along grain boundaries of WSi2 (C11b), in which the boundary changes"], "method": "Plane-wave PAW r²SCAN, at a cutoff of 330 eV, with no spin–orbit coupling, zero-point energy, tunnelling or entropy. The periodic cell has 168 sites and one defect, 9.1 Å from its images. Its size is fixed, as are the atoms at its second boundary, 14.1 Å away. The perfect crystal's cell has 81 sites, and meshes that are about as dense. The perfect crystal's lowest form was also relaxed in r²SCAN in a cell of 432 sites. That changes its lowest energy by -0.39 eV in r²SCAN, -0.32 eV in PBEsol and -0.30 eV in RPBE, and the segregation energies count from there. The perfect crystal's barriers are still the smaller cell's. A learned potential proposed the defect's forms and the hops between them, some of several atoms at once, within about 4.5 Å of the boundary. An optimiser of ours then relaxed on r²SCAN's forces the forms that might be lowest, and the forms and saddles of the lowest routes, aiming at 0.03 eV/Å, on 5 k-points and with a Gaussian smearing of 0.25 eV. Those runs had no spin. Hops in which atoms pass from site to site in a ring round the cell, or that take an antisite about half its width from the rest of the defect, were left out. Each relaxed hop was traced from end to end, in steps that move no atom by more than about 1 Å, so a short one may have no points but its ends and its top. No frequencies were calculated. Each energy is a single point on 24 k-points, with a search for lower electronic states, extrapolated from a smearing of 0.15 eV. There the program solves a few k-points and interpolates to the rest, and the search's trials take a coarser mesh. The other methods are such single points on r²SCAN's deciding structures, on 24 k-points, scaled to their own volume of WSi2: PBEsol (330 eV, lengths × 0.9988) and RPBE (330 eV, lengths × 1.011). Lengths, charges and moments are r²SCAN's. A route is a chain of hops that carries the defect on without end, at least partly along the named direction, and its migration barrier is its highest point over that defect's lowest form. Forms with W on the other element's site, beside an extra atom of that, were sought too, and a barrier counts from one if it's lowest. Hops to them weren't sought systematically, though any that turned up count, and that atom wasn't followed away. The clean boundary has the crystal's composition, and a strongly bound defect may mean that a real one doesn't. Each migration barrier counts from the lowest state in its own cell, so where the boundary binds the mover it can have a higher one than the crystal and still carry more.", "known_errors": "In random cases without a gap, a second search, twice as hard and on another potential, changed the easiest direction's value by 0.03 eV on average (2% of the mean value), and by over 0.1 eV in 4 of 32, and the other direction's by 0.02 eV on average (1% of the mean value), and by over 0.1 eV in 3 of 32. In tests, mostly of metals' grain boundaries, a new search in a cell of about twice the area changed the easiest direction's value by 0.15 eV on average (8% of the mean value), and by over 0.1 eV in 7 of 12, and the other direction's by 0.13 eV on average (6% of the mean value), and by over 0.1 eV in 3 of 11. One ordered boundary or interface at 0 K isn't a real one, which is more disordered and has many routes. In MoSi2 and WSi2 a defect's energy can converge slowly with the cell's size. So a weak binding's sign may differ at a lower coverage. ", "lab_check": "Too few measurements could be compared to pass or fail our migration barriers in conducting compounds. The mean error of r²SCAN was 1.56 eV for 3 loosely measured activation energies of guests in films of TiN (205% of their size, with all of ours too high). Such measurements disagree widely, and a film may have open gaps between its grains.", "clean_boundary": {"method": "r²SCAN", "crystal": "C11b", "disorientation_deg": 60.27, "energy_J_m2": 1.663, "excess_volume_A": 0.39, "work_of_separation_J_m2": 3.43, "roomiest_hole_radius_A": 2.3, "roomiest_hole_radius_in_the_bulk_A": 1.74, "repeat_in_coincidence_cells": 1, "found_by": "A search of 8,055 trials on interatomic potentials, ranked by the learned PET-MAD, varied the grains' slide, the boundary's number of atoms and its repeat, at the crystal's composition. r²SCAN relaxed the lowest candidates, and this is the lowest of those that ended soundly, or the simplest that ties with it. Another form lies within 3% of its energy."}, "doubts": ["Some of these results are doubtful; see the notes after them."], "in_the_perfect_crystal": [{"defect": "the W interstitial", "searched": {"PET-MAD": {"starts": 135, "forms": 4, "paths": 828}, "r²SCAN": {"forms": 6, "paths": 6, "further_tops_looked_at": 7}}, "forms": [{"form": "A", "atoms_between_sites": ["Si", "W"], "W_atom_farthest_off_a_site": {"neighbours_A": {"Si": [2.35, 2.36, 2.36, 2.38, 2.73], "W": [2.51, 2.51, 2.81]}, "next_atom_beyond_those_A": 3.3, "Voronoi_volume_A3": 13.1, "from_the_nearest_W_site_A": 2.22}, "host_atoms_well_off_their_sites": 2, "over_the_lowest_form_eV": {"r²SCAN": 0.0}}, {"form": "B", "antisites": ["W on Si"], "atoms_between_sites": ["Si", "Si"], "W_atom_farthest_off_a_site": {"neighbours_A": {"Si": [2.48, 2.48, 2.82, 2.82, 2.82, 2.82], "W": [2.71, 2.71, 2.71, 2.71, 2.92]}, "next_atom_beyond_those_A": 3.19, "Voronoi_volume_A3": 14.7, "from_the_nearest_W_site_A": 2.44}, "host_atoms_well_off_their_sites": 3, "over_the_lowest_form_eV": {"r²SCAN": 0.19}}, {"form": "C", "antisites": ["W on Si"], "atoms_between_sites": ["Si"], "W_atom_farthest_off_a_site": {"neighbours_A": {"Si": [2.58, 2.6, 2.63, 2.63, 2.64, 2.64, 2.64, 3.21, 3.24], "W": [2.63, 2.73, 2.74, 2.74, 2.74]}, "next_atom_beyond_those_A": 4.09, "Voronoi_volume_A3": 13.4, "from_the_nearest_W_site_A": 2.55, "moment_muB": 0.44}, "host_atoms_well_off_their_sites": 2, "over_the_lowest_form_eV": {"r²SCAN": 0.84}}, {"form": "D", "antisites": ["W on Si"], "atoms_between_sites": ["Si", "Si"], "W_atom_farthest_off_a_site": {"neighbours_A": {"Si": [2.4, 2.46, 2.54, 2.67, 2.72, 2.85, 2.87], "W": [2.47, 2.65, 2.7, 2.86, 2.98]}, "next_atom_beyond_those_A": 3.54, "Voronoi_volume_A3": 13.3, "from_the_nearest_W_site_A": 2.21}, "host_atoms_well_off_their_sites": 2, "over_the_lowest_form_eV": {"r²SCAN": 0.94}}, {"form": "E", "antisites": ["W on Si"], "atoms_between_sites": ["Si"], "W_atom_farthest_off_a_site": {"neighbours_A": {"Si": [2.54, 2.55, 2.61, 2.69, 2.7, 2.88, 3.12, 3.15], "W": [2.55, 2.57, 2.75, 2.76, 2.77]}, "next_atom_beyond_those_A": 3.46, "Voronoi_volume_A3": 13.6, "from_the_nearest_W_site_A": 2.43}, "host_atoms_well_off_their_sites": 2, "over_the_lowest_form_eV": {"r²SCAN": 1.75}}, {"form": "F", "atoms_between_sites": ["Si", "Si", "W"], "W_atom_farthest_off_a_site": {"neighbours_A": {"Si": [2.12, 2.12, 2.63, 2.64, 2.64, 2.64], "W": [2.5, 2.5]}, "next_atom_beyond_those_A": 3.17, "Voronoi_volume_A3": 12.4, "from_the_nearest_W_site_A": 2.26, "Bader_charge_e": -1.07}, "host_atoms_well_off_their_sites": 1, "over_the_lowest_form_eV": {"r²SCAN": 1.83}}], "main_hops": [{"hop": 1, "between_forms": ["A", "A"], "atoms_that_move_A": [["Si", 1.45], ["Si", 1.45], ["W", 1.36]], "Si_at_the_top": {"neighbours_A": {"W": [2.28, 2.43, 2.43, 2.51], "Si": [2.34, 2.34, 2.55, 2.71]}, "next_atom_beyond_those_A": 3.21, "Voronoi_volume_A3": 12.5, "Bader_charge_e": 0.24}, "top_over_its_two_ends_eV": {"r²SCAN": [0.74, 0.74]}, "top_over_the_lowest_form_eV": {"r²SCAN": 0.74}}, {"hop": 2, "between_forms": ["A", "D"], "atoms_that_move_A": [["Si", 1.15], ["Si", 0.93]], "Si_at_the_top": {"neighbours_A": {"Si": [2.21, 2.21, 2.24, 2.3], "W": [2.41, 2.42, 2.51]}, "next_atom_beyond_those_A": 2.99, "Voronoi_volume_A3": 11.5}, "top_over_its_two_ends_eV": {"r²SCAN": [0.95, 0.01]}, "top_over_the_lowest_form_eV": {"r²SCAN": 0.95}}, {"hop": 3, "between_forms": ["D", "D"], "atoms_that_move_A": [["Si", 1.56], ["Si", 1.56], ["Si", 0.83], ["Si", 0.83]], "Si_at_the_top": {"neighbours_A": {"Si": [2.22, 2.25, 2.29, 2.32], "W": [2.43, 2.46, 2.49]}, "next_atom_beyond_those_A": 2.99, "Voronoi_volume_A3": 11.9}, "top_over_its_two_ends_eV": {"r²SCAN": [0.71, 0.71]}, "top_over_the_lowest_form_eV": {"r²SCAN": 1.65}}], "lowest_route_in_any_direction": {"hops_in_a_repeat": 4, "repeat_A": 3.21, "highest_hop": 3, "migration_barrier_eV": {"r²SCAN": 1.65, "PBEsol": 1.58, "RPBE": 1.55}}}], "at_the_boundary": [{"defect": "the W interstitial", "searched": {"PET-MAD": {"starts": 186, "forms": 34, "paths": 1160}, "r²SCAN": {"forms": 16, "paths": 18, "further_tops_looked_at": 20}}, "forms": [{"form": "A", "atoms_between_sites": ["Si", "Si", "W"], "W_atom_farthest_off_a_site": {"height_A": 0.0, "neighbours_A": {"Si": [2.42, 2.61, 2.61, 2.61, 2.61], "W": [2.64, 2.64]}, "next_atom_beyond_those_A": 3.11, "Voronoi_volume_A3": 15.9, "from_the_nearest_W_site_A": 2.58}, "host_atoms_well_off_their_sites": 3, "over_the_lowest_form_eV": {"r²SCAN": 0.0}}, {"form": "B", "antisites": ["W on Si"], "atoms_between_sites": ["Si"], "W_atom_farthest_off_a_site": {"height_A": 1.37, "neighbours_A": {"Si": [2.39, 2.43, 2.45, 2.46, 2.47], "W": [2.62, 2.68, 2.76]}, "next_atom_beyond_those_A": 3.16, "Voronoi_volume_A3": 14.1, "from_the_nearest_W_site_A": 2.36, "Bader_charge_e": -0.06}, "host_atoms_well_off_their_sites": 2, "over_the_lowest_form_eV": {"r²SCAN": 0.72}}, {"form": "C", "atoms_between_sites": ["W"], "W_atom_farthest_off_a_site": {"height_A": 0.0, "neighbours_A": {"Si": [2.39, 2.39, 2.49, 2.5, 2.84, 2.84], "W": [2.48, 2.61, 2.61]}, "next_atom_beyond_those_A": 3.29, "Voronoi_volume_A3": 13.6, "from_the_nearest_W_site_A": 2.12, "Bader_charge_e": -0.09}, "host_atoms_well_off_their_sites": 1, "over_the_lowest_form_eV": {"r²SCAN": 0.72}}, {"form": "D", "atoms_between_sites": ["Si", "Si", "Si", "W"], "W_atom_farthest_off_a_site": {"height_A": 1.25, "neighbours_A": {"Si": [2.43, 2.47, 2.5, 2.65, 2.71, 2.78], "W": [2.54, 2.64]}, "next_atom_beyond_those_A": 3.08, "Voronoi_volume_A3": 14.8, "from_the_nearest_W_site_A": 2.17}, "host_atoms_well_off_their_sites": 4, "over_the_lowest_form_eV": {"r²SCAN": 0.73}}, {"form": "E", "antisites": ["W on Si"], "atoms_between_sites": ["Si"], "W_atom_farthest_off_a_site": {"height_A": 1.43, "neighbours_A": {"Si": [2.37, 2.39, 2.45, 2.5, 2.51, 2.9], "W": [2.56, 2.72, 2.95]}, "next_atom_beyond_those_A": 3.19, "Voronoi_volume_A3": 13.7, "from_the_nearest_W_site_A": 2.42, "Bader_charge_e": -0.07}, "host_atoms_well_off_their_sites": 2, "over_the_lowest_form_eV": {"r²SCAN": 0.89}}, {"form": "F", "antisites": ["W on Si"], "atoms_between_sites": ["Si"], "W_atom_farthest_off_a_site": {"height_A": 1.22, "neighbours_A": {"Si": [2.39, 2.61, 2.61, 2.69, 2.71, 2.81], "W": [2.65, 2.66, 2.74, 2.78, 2.95]}, "next_atom_beyond_those_A": 3.39, "Voronoi_volume_A3": 14.3, "from_the_nearest_W_site_A": 2.49, "Bader_charge_e": 0.18}, "host_atoms_well_off_their_sites": 2, "over_the_lowest_form_eV": {"r²SCAN": 1.05}}, {"form": "G", "atoms_between_sites": ["Si", "Si", "W"], "W_atom_farthest_off_a_site": {"height_A": 0.0, "neighbours_A": {"W": [2.44, 2.61, 2.61], "Si": [2.45, 2.45, 2.5, 2.5, 2.84, 2.84]}, "next_atom_beyond_those_A": 3.26, "Voronoi_volume_A3": 13.8, "from_the_nearest_W_site_A": 2.07, "Bader_charge_e": -0.05}, "host_atoms_well_off_their_sites": 3, "over_the_lowest_form_eV": {"r²SCAN": 1.11}}, {"form": "H", "atoms_between_sites": ["Si", "Si", "W"], "W_atom_farthest_off_a_site": {"height_A": 0.22, "neighbours_A": {"Si": [2.41, 2.5, 2.54, 2.69, 2.69, 2.96], "W": [2.6, 2.78, 3.03]}, "next_atom_beyond_those_A": 3.18, "Voronoi_volume_A3": 15.9, "from_the_nearest_W_site_A": 2.44, "Bader_charge_e": 0.22}, "host_atoms_well_off_their_sites": 3, "over_the_lowest_form_eV": {"r²SCAN": 1.16}}, {"form": "I", "atoms_between_sites": ["Si", "Si", "Si", "W"], "W_atom_farthest_off_a_site": {"height_A": 1.41, "neighbours_A": {"Si": [2.44, 2.46, 2.47, 2.54, 2.59, 2.63], "W": [2.68, 2.86, 2.89]}, "next_atom_beyond_those_A": 3.18, "Voronoi_volume_A3": 15.0, "from_the_nearest_W_site_A": 2.3, "Bader_charge_e": 0.22}, "host_atoms_well_off_their_sites": 4, "over_the_lowest_form_eV": {"r²SCAN": 1.51}}, {"form": "J", "atoms_between_sites": ["Si", "Si", "W"], "W_atom_farthest_off_a_site": {"height_A": 0.01, "neighbours_A": {"Si": [2.38, 2.4, 2.47, 2.48, 2.82, 2.88], "W": [2.45, 2.6, 2.61]}, "next_atom_beyond_those_A": 3.05, "Voronoi_volume_A3": 13.3, "from_the_nearest_W_site_A": 2.12, "Bader_charge_e": -0.13}, "host_atoms_well_off_their_sites": 3, "over_the_lowest_form_eV": {"r²SCAN": 1.62}}, {"form": "K", "antisites": ["W on Si"], "atoms_between_sites": ["Si", "Si"], "W_atom_farthest_off_a_site": {"height_A": 1.32, "neighbours_A": {"Si": [2.4, 2.61, 2.67, 2.77, 2.82, 2.86, 2.94], "W": [2.67, 2.69, 2.9, 2.92, 3.08]}, "next_atom_beyond_those_A": 3.68, "Voronoi_volume_A3": 15.4, "from_the_nearest_W_site_A": 2.37, "Bader_charge_e": 0.33}, "host_atoms_well_off_their_sites": 3, "over_the_lowest_form_eV": {"r²SCAN": 1.81}}, {"form": "L", "atoms_between_sites": ["Si", "Si", "Si", "W"], "W_atom_farthest_off_a_site": {"height_A": 0.76, "neighbours_A": {"Si": [2.44, 2.44, 2.52, 2.7, 2.73], "W": [2.47, 2.57, 2.98]}, "next_atom_beyond_those_A": 3.26, "Voronoi_volume_A3": 15.3, "from_the_nearest_W_site_A": 2.16, "Bader_charge_e": 0.21}, "host_atoms_well_off_their_sites": 4, "over_the_lowest_form_eV": {"r²SCAN": 1.88}}, {"form": "M", "atoms_between_sites": ["Si", "Si", "Si", "W"], "W_atom_farthest_off_a_site": {"height_A": 0.34, "neighbours_A": {"Si": [2.4, 2.51, 2.57, 2.61, 2.64], "W": [2.6, 2.89, 2.92]}, "next_atom_beyond_those_A": 3.15, "Voronoi_volume_A3": 15.7, "from_the_nearest_W_site_A": 2.44, "Bader_charge_e": 0.25}, "host_atoms_well_off_their_sites": 3, "over_the_lowest_form_eV": {"r²SCAN": 2.37}}, {"form": "N", "atoms_between_sites": ["Si", "Si", "Si", "Si", "W"], "W_atom_farthest_off_a_site": {"height_A": 0.19, "neighbours_A": {"Si": [2.4, 2.45, 2.54, 2.63, 2.65], "W": [2.56, 2.7]}, "next_atom_beyond_those_A": 3.04, "Voronoi_volume_A3": 15.2, "from_the_nearest_W_site_A": 2.4, "Bader_charge_e": 0.17}, "host_atoms_well_off_their_sites": 5, "over_the_lowest_form_eV": {"r²SCAN": 2.55}}], "main_hops": [{"hop": 1, "between_forms": ["L", "G"], "atoms_that_move_A": [["Si", 1.3], ["W", 1.14]], "Si_at_the_top": {"height_A": 1.54, "neighbours_A": {"Si": [2.37, 2.45, 2.58, 2.6], "W": [2.42, 2.47, 2.48, 2.83]}, "next_atom_beyond_those_A": 3.05, "Voronoi_volume_A3": 13.7, "Bader_charge_e": -0.02}, "top_over_its_two_ends_eV": {"r²SCAN": [0.16, 0.93]}, "top_over_the_lowest_form_eV": {"r²SCAN": 2.04}}, {"hop": 2, "between_forms": ["G", "G"], "atoms_that_move_A": [["W", 1.72]], "W_at_the_top": {"height_A": 0.0, "neighbours_A": {"Si": [2.46, 2.46, 2.68, 2.68, 2.84, 2.84, 2.85, 2.85], "W": [2.47, 2.47, 2.72, 2.72]}, "next_atom_beyond_those_A": 3.82, "Voronoi_volume_A3": 13.2}, "top_over_its_two_ends_eV": {"r²SCAN": [0.94, 0.94]}, "top_over_the_lowest_form_eV": {"r²SCAN": 2.05}}, {"hop": 3, "between_forms": ["D", "I"], "atoms_that_move_A": [["Si", 2.01], ["Si", 1.94], ["Si", 1.25], ["Si", 1.2], ["Si", 0.91]], "Si_at_the_top": {"height_A": 1.34, "neighbours_A": {"Si": [2.33, 2.34, 2.35, 2.38, 2.61], "W": [2.46, 2.5, 2.53, 2.74]}, "next_atom_beyond_those_A": 3.23, "Voronoi_volume_A3": 12.2, "Bader_charge_e": -0.14}, "top_over_its_two_ends_eV": {"r²SCAN": [1.46, 0.68]}, "top_over_the_lowest_form_eV": {"r²SCAN": 2.19}}, {"hop": 4, "between_forms": ["K", "F"], "atoms_that_move_A": [["Si", 2.48]], "Si_at_the_top": {"height_A": 0.35, "neighbours_A": {"Si": [2.22], "W": [2.36, 2.45, 2.63, 2.75]}, "next_atom_beyond_those_A": 2.99, "Voronoi_volume_A3": 16.3}, "top_over_its_two_ends_eV": {"r²SCAN": [0.46, 1.23]}, "top_over_the_lowest_form_eV": {"r²SCAN": 2.28}}, {"hop": 5, "between_forms": ["J", "N"], "atoms_that_move_A": [["Si", 1.82], ["W", 1.18], ["Si", 0.96]], "Si_at_the_top": {"height_A": 0.07, "neighbours_A": {"Si": [2.34, 2.48], "W": [2.39, 2.4, 2.4, 2.44, 2.57]}, "next_atom_beyond_those_A": 3.25, "Voronoi_volume_A3": 13.5, "Bader_charge_e": 0.03}, "top": "Its higher end, as no barrier was found between the two.", "top_over_its_two_ends_eV": {"r²SCAN": [0.93, 0.0]}, "top_over_the_lowest_form_eV": {"r²SCAN": 2.55}}, {"hop": 6, "between_forms": ["N", "M"], "atoms_that_move_A": [["Si", 1.03]], "Si_at_the_top": {"height_A": 0.39, "neighbours_A": {"Si": [2.3, 2.54, 2.63, 2.71, 2.85, 3.02], "W": [2.6, 2.83, 2.9]}, "next_atom_beyond_those_A": 3.05, "Voronoi_volume_A3": 15.8, "Bader_charge_e": -0.02}, "top_over_its_two_ends_eV": {"r²SCAN": [0.02, 0.2]}, "top_over_the_lowest_form_eV": {"r²SCAN": 2.57}}, {"hop": 7, "between_forms": ["M", "H"], "atoms_that_move_A": [["Si", 1.92]], "Si_at_the_top": {"height_A": 0.59, "neighbours_A": {"Si": [2.2, 2.61], "W": [2.3, 2.45, 2.6]}, "next_atom_beyond_those_A": 2.93, "Voronoi_volume_A3": 15.6}, "top_over_its_two_ends_eV": {"r²SCAN": [0.25, 1.46]}, "top_over_the_lowest_form_eV": {"r²SCAN": 2.62}}, {"hop": 8, "between_forms": ["J", "B"], "atoms_that_move_A": [["W", 2.04], ["W", 1.87], ["Si", 1.74], ["Si", 1.22]], "W_at_the_top": {"height_A": 0.45, "neighbours_A": {"Si": [2.39, 2.52, 2.61, 2.68, 2.86], "W": [2.44, 2.6]}, "next_atom_beyond_those_A": 3.05, "Voronoi_volume_A3": 16.4}, "top_over_its_two_ends_eV": {"r²SCAN": [1.17, 2.07]}, "top_over_the_lowest_form_eV": {"r²SCAN": 2.78}}], "lowest_route_along_[1-10]": {"highest_hop": 4, "migration_barrier_eV": {"r²SCAN": 2.28, "PBEsol": 2.26, "RPBE": 2.06}}, "lowest_route_along_[11-1]": {"hops_in_a_repeat": 7, "repeat_A": {"[1-10]": 4.54, "[11-1]": 4.51}, "highest_hop": 8, "migration_barrier_eV": {"r²SCAN": 2.78, "PBEsol": 2.8, "RPBE": 2.59}}}], "result": {"in the perfect crystal": {"migration_barrier_eV": {"r²SCAN": 1.65, "PBEsol": 1.58, "RPBE": 1.55}}, "along [1-10]": {"migration_barrier_eV": {"r²SCAN": 2.28, "PBEsol": 2.26, "RPBE": 2.06}}, "along [11-1]": {"migration_barrier_eV": {"r²SCAN": 2.78, "PBEsol": 2.8, "RPBE": 2.59}}, "segregation_energy_eV_negative_if_bound": {"r²SCAN": -6.1, "PBEsol": -6.33, "RPBE": -5.81}, "easiest_top_over_the_lowest_state_in_the_perfect_crystal_eV": {"r²SCAN": -3.83, "PBEsol": -4.07, "RPBE": -3.76}, "easiest_direction_less_the_perfect_crystal_eV": {"r²SCAN": 0.63, "PBEsol": 0.68, "RPBE": 0.51}, "agreement": "The methods agree on the sign. In r²SCAN, PBEsol and RPBE the migration barrier is higher along the boundary. They span 0.17 eV, or 25% of the largest.", "with_the_segregation_energy_counted": {"about": "That difference plus the segregation energy is the change in the activation energy of the flux that this defect carries, while it's dilute and in equilibrium with the perfect crystal. A strongly bound one soon fills its sites, and then gains less. Another defect may carry more.", "easiest_direction_less_the_perfect_crystal_eV": {"r²SCAN": -5.48, "PBEsol": -5.65, "RPBE": -5.3}, "agreement": "The methods agree on the sign. In r²SCAN, PBEsol and RPBE that flux has a lower activation energy along the boundary. They span 0.35 eV, or 6% of the largest."}, "log10_rates": {"about": "The common logarithm of (kT/h) exp(−E/kT), per second, with that migration barrier as E. The prefactor is assumed, and entropies and correlation are left out, so it may be off by a few powers of ten. It's for a defect that is already there.", "at_100_C": {"easiest direction": {"r²SCAN": -17.9, "PBEsol": -17.6, "RPBE": -14.9, "spread": 3.0}, "perfect crystal": {"r²SCAN": -9.4, "PBEsol": -8.4, "RPBE": -8.0, "spread": 1.4}}, "at_400_C": {"easiest direction": {"r²SCAN": -3.9, "PBEsol": -3.8, "RPBE": -2.3, "spread": 1.6}, "perfect crystal": {"r²SCAN": 0.8, "PBEsol": 1.3, "RPBE": 1.5, "spread": 0.7}}}}, "structures": {"of": "the W interstitial, at the boundary, relaxed in r²SCAN", "cell_A": [[9.0838, 0.0, 0.0], [4.5419, 9.0292, 0.0], [0.0, 0.0, 28.2656]], "boundary_at_z_A": 14.13, "symbols": "Si Si Si Si Si Si Si Si Si Si Si Si Si Si Si Si W W W W Si Si Si Si Si Si Si Si Si Si Si Si Si Si Si Si Si Si Si Si Si Si Si Si Si Si Si Si Si Si Si Si Si Si Si Si Si Si Si Si Si Si Si Si Si Si Si Si Si Si Si Si Si Si Si Si Si Si Si Si Si Si Si Si Si Si Si Si Si Si Si Si Si Si Si Si Si Si Si Si Si Si Si Si Si Si Si Si Si Si Si Si Si Si Si Si W W W W W W W W W W W W W W W W W W W W W W W W W W W W W W W W W W W W W W W W W W W W W W W W W W W W W", "lowest_form_A": [[3.41, 3.99, 1.12], [1.14, 2.72, 1.34], [1.14, 2.72, 26.92], [3.41, 3.99, 27.15], [7.95, 3.99, 1.12], [5.68, 2.72, 1.34], [5.68, 2.72, 26.92], [7.95, 3.99, 27.15], [7.95, 8.51, 1.12], [5.68, 7.23, 1.34], [5.68, 7.23, 26.92], [7.95, 8.51, 27.15], [12.49, 8.51, 1.12], [10.22, 7.23, 1.34], [10.22, 7.23, 26.92], [12.49, 8.51, 27.15], [1.14, 0.5, 0.0], [5.68, 0.5, 0.0], [5.68, 5.01, 0.0], [10.22, 5.01, 0.0], [1.14, 0.54, 2.75], [3.41, 3.94, 3.54], [3.41, 1.69, 4.74], [1.14, 0.54, 5.4], [1.14, 2.82, 6.67], [3.41, 1.68, 7.38], [3.4, 3.98, 8.68], [1.13, 2.81, 9.26], [1.13, 0.56, 10.55], [3.42, 3.98, 11.32], [1.13, 2.69, 14.13], [1.13, 0.54, 13.0], [1.14, 0.54, 15.26], [3.52, 1.68, 15.6], [3.42, 3.98, 16.95], [1.13, 0.56, 17.72], [1.13, 2.81, 19.01], [3.4, 3.98, 19.59], [3.41, 1.68, 20.89], [1.14, 2.82, 21.59], [1.14, 0.54, 22.87], [3.41, 1.69, 23.52], [3.41, 3.94, 24.72], [1.14, 0.54, 25.52], [5.68, 0.54, 2.75], [7.95, 3.94, 3.54], [7.95, 1.69, 4.74], [5.68, 0.55, 5.41], [5.68, 2.83, 6.69], [7.94, 1.68, 7.38], [7.95, 3.98, 8.68], [5.68, 2.81, 9.3], [5.68, 0.57, 10.68], [7.93, 3.98, 11.32], [7.83, 1.68, 12.67], [3.52, 1.68, 12.67], [5.68, -0.91, 14.13], [7.83, 1.68, 15.6], [7.93, 3.98, 16.95], [5.68, 0.57, 17.58], [5.68, 2.81, 18.96], [7.95, 3.98, 19.59], [7.94, 1.68, 20.89], [5.68, 2.83, 21.57], [5.68, 0.55, 22.85], [7.95, 1.69, 23.52], [7.95, 3.94, 24.72], [5.68, 0.54, 25.51], [5.68, 5.05, 2.75], [7.95, 8.46, 3.55], [7.95, 6.2, 4.74], [5.68, 5.06, 5.4], [5.68, 7.34, 6.69], [7.95, 6.21, 7.39], [7.95, 8.49, 8.69], [5.68, 7.34, 9.34], [5.68, 5.1, 10.55], [7.96, 8.48, 11.35], [7.91, 6.29, 12.77], [5.68, 5.08, 13.01], [5.68, 5.08, 15.26], [7.91, 6.29, 15.5], [7.96, 8.48, 16.92], [5.68, 5.1, 17.71], [5.68, 7.34, 18.92], [7.95, 8.49, 19.57], [7.95, 6.21, 20.88], [5.68, 7.34, 21.57], [5.68, 5.06, 22.86], [7.95, 6.2, 23.52], [7.95, 8.46, 24.72], [5.68, 5.05, 25.52], [10.22, 5.06, 2.75], [12.49, 8.46, 3.55], [12.49, 6.2, 4.74], [10.22, 5.06, 5.4], [10.22, 7.34, 6.69], [12.49, 6.21, 7.39], [12.49, 8.49, 8.69], [10.22, 7.35, 9.3], [10.22, 5.11, 10.55], [12.48, 8.48, 11.35], [12.52, 6.29, 12.77], [10.22, 5.05, 12.99], [10.22, 5.05, 15.27], [12.52, 6.29, 15.5], [12.48, 8.48, 16.92], [10.22, 5.11, 17.72], [10.22, 7.35, 18.96], [12.49, 8.49, 19.57], [12.49, 6.21, 20.88], [10.22, 7.34, 21.58], [10.22, 5.06, 22.87], [12.49, 6.2, 23.52], [12.49, 8.46, 24.72], [10.22, 5.06, 25.52], [3.41, 1.68, 2.2], [1.14, 2.81, 4.08], [3.41, 3.95, 6.09], [1.13, 0.57, 8.0], [3.4, 1.71, 10.01], [3.44, 3.99, 14.13], [1.14, 2.84, 16.45], [3.4, 1.71, 18.26], [1.14, 0.57, 20.26], [3.41, 3.95, 22.18], [1.14, 2.81, 24.18], [3.41, 1.68, 26.06], [7.95, 1.68, 2.2], [5.68, 2.81, 4.09], [7.95, 3.95, 6.09], [5.68, 0.57, 8.03], [7.95, 1.71, 10.01], [5.68, 2.89, 11.88], [7.91, 3.99, 14.13], [5.68, 2.89, 16.38], [7.95, 1.71, 18.26], [5.68, 0.57, 20.24], [7.95, 3.95, 22.18], [5.68, 2.81, 24.18], [7.95, 1.68, 26.06], [7.95, 6.19, 2.2], [5.68, 7.32, 4.08], [7.95, 8.46, 6.09], [5.68, 5.09, 8.01], [7.95, 6.23, 10.0], [5.68, 7.35, 11.89], [7.85, 8.53, 14.13], [5.68, 7.35, 16.37], [7.95, 6.23, 18.26], [5.68, 5.09, 20.26], [7.95, 8.46, 22.18], [5.68, 7.32, 24.18], [7.95, 6.19, 26.06], [12.49, 6.19, 2.2], [10.22, 7.32, 4.08], [12.49, 8.46, 6.09], [10.22, 5.08, 8.0], [12.49, 6.23, 10.0], [10.22, 7.27, 11.86], [12.59, 8.53, 14.13], [10.22, 7.27, 16.4], [12.49, 6.23, 18.26], [10.22, 5.08, 20.27], [12.49, 8.46, 22.18], [10.22, 7.32, 24.18], [12.49, 6.19, 26.06], [5.67, 1.51, 14.13], [1.14, 2.84, 11.82]], "top_of_the_easiest_route_A": [[3.41, 3.99, 1.12], [1.14, 2.72, 1.34], [1.14, 2.72, 26.92], [3.41, 3.99, 27.15], [7.95, 3.99, 1.12], [5.68, 2.72, 1.34], [5.68, 2.72, 26.92], [7.95, 3.99, 27.15], [7.95, 8.51, 1.12], [5.68, 7.23, 1.34], [5.68, 7.23, 26.92], [7.95, 8.51, 27.15], [12.49, 8.51, 1.12], [10.22, 7.23, 1.34], [10.22, 7.23, 26.92], [12.49, 8.51, 27.15], [1.14, 0.5, 0.0], [5.68, 0.5, 0.0], [5.68, 5.01, 0.0], [10.22, 5.01, 0.0], [1.13, 0.54, 2.75], [3.39, 3.94, 3.54], [3.39, 1.68, 4.74], [1.12, 0.54, 5.41], [1.11, 2.81, 6.68], [3.38, 1.68, 7.37], [3.38, 3.95, 8.68], [1.11, 2.8, 9.25], [1.14, 0.56, 10.72], [3.35, 3.91, 11.4], [1.4, 2.58, 14.07], [1.39, -0.61, 13.78], [0.64, 0.64, 15.46], [3.55, 1.76, 15.52], [3.42, 3.98, 16.93], [1.22, 0.58, 17.76], [1.16, 2.83, 19.0], [3.44, 3.98, 19.59], [3.43, 1.7, 20.89], [1.16, 2.83, 21.59], [1.15, 0.55, 22.87], [3.42, 1.69, 23.53], [3.42, 3.95, 24.72], [1.14, 0.54, 25.52], [5.67, 0.54, 2.75], [7.94, 3.94, 3.54], [7.93, 1.68, 4.74], [5.66, 0.54, 5.4], [5.66, 2.81, 6.68], [7.92, 1.68, 7.38], [7.92, 3.96, 8.67], [5.65, 2.8, 9.33], [5.65, 0.54, 10.54], [7.86, 3.99, 11.32], [7.92, 1.74, 12.7], [5.69, 0.51, 12.96], [5.76, 0.5, 15.3], [7.77, 1.87, 15.47], [7.96, 4.0, 16.96], [5.7, 0.57, 17.73], [5.71, 2.84, 18.94], [7.97, 3.98, 19.59], [7.97, 1.7, 20.89], [5.7, 2.83, 21.58], [5.69, 0.55, 22.87], [7.96, 1.69, 23.53], [7.96, 3.95, 24.72], [5.69, 0.54, 25.52], [5.67, 5.05, 2.75], [7.94, 8.46, 3.54], [7.93, 6.2, 4.74], [5.66, 5.05, 5.4], [5.66, 7.33, 6.68], [7.92, 6.2, 7.38], [7.92, 8.48, 8.69], [5.65, 7.34, 9.28], [5.62, 5.04, 10.54], [7.95, 8.46, 11.36], [7.97, 6.29, 12.74], [5.72, 5.01, 12.97], [5.78, 5.07, 15.26], [8.04, 6.27, 15.53], [8.0, 8.5, 16.91], [5.7, 5.11, 17.71], [5.71, 7.34, 18.94], [7.98, 8.49, 19.59], [7.97, 6.21, 20.89], [5.7, 7.34, 21.58], [5.69, 5.07, 22.87], [7.96, 6.21, 23.53], [7.96, 8.46, 24.72], [5.69, 5.06, 25.52], [10.21, 5.05, 2.75], [12.48, 8.46, 3.54], [12.48, 6.2, 4.74], [10.2, 5.06, 5.39], [10.2, 7.33, 6.69], [12.47, 6.2, 7.38], [12.47, 8.47, 8.69], [10.2, 7.32, 9.33], [10.18, 5.08, 10.52], [12.49, 8.47, 11.34], [12.48, 6.25, 12.75], [10.21, 5.04, 12.98], [10.34, 5.06, 15.23], [12.54, 6.3, 15.5], [12.5, 8.47, 16.99], [10.24, 5.1, 17.72], [10.25, 7.35, 18.94], [12.52, 8.49, 19.6], [12.51, 6.21, 20.89], [10.24, 7.35, 21.58], [10.24, 5.07, 22.87], [12.5, 6.21, 23.53], [12.5, 8.46, 24.72], [10.23, 5.06, 25.52], [3.4, 1.68, 2.2], [1.12, 2.8, 4.07], [3.39, 3.94, 6.08], [1.11, 0.55, 8.0], [3.38, 1.69, 9.98], [3.68, 4.02, 14.24], [1.08, 2.86, 16.42], [3.42, 1.73, 18.26], [1.16, 0.57, 20.27], [3.42, 3.96, 22.18], [1.15, 2.81, 24.19], [3.42, 1.68, 26.06], [7.94, 1.68, 2.2], [5.66, 2.8, 4.08], [7.93, 3.94, 6.08], [5.65, 0.56, 7.99], [7.92, 1.69, 9.99], [5.64, 2.8, 11.89], [7.96, 4.0, 14.13], [5.7, 2.86, 16.41], [7.98, 1.72, 18.28], [5.7, 0.58, 20.27], [7.97, 3.96, 22.18], [5.69, 2.81, 24.18], [7.96, 1.68, 26.06], [7.94, 6.19, 2.2], [5.66, 7.32, 4.08], [7.93, 8.45, 6.08], [5.65, 5.07, 7.99], [7.91, 6.23, 10.0], [5.6, 7.22, 11.78], [8.36, 8.43, 14.18], [5.74, 7.4, 16.33], [7.97, 6.24, 18.26], [5.7, 5.09, 20.27], [7.97, 8.47, 22.18], [5.69, 7.32, 24.18], [7.96, 6.19, 26.06], [12.48, 6.19, 2.2], [10.21, 7.32, 4.08], [12.47, 8.46, 6.08], [10.19, 5.08, 7.98], [12.45, 6.19, 9.99], [10.24, 7.31, 11.88], [12.42, 8.52, 14.14], [10.29, 7.33, 16.4], [12.53, 6.24, 18.27], [10.24, 5.1, 20.27], [12.51, 8.47, 22.18], [10.23, 7.32, 24.18], [12.5, 6.19, 26.06], [3.18, 1.6, 12.86], [0.97, 2.89, 11.74]]}, "notes_on_the_results": {"doubts": ["For the W interstitial, at the boundary: its route along [1-10] passes a form with an atom on another element's site, and such routes weren't sought systematically.", "For the W interstitial, at the boundary: its route along [11-1] passes a form with an atom on another element's site, and such routes weren't sought systematically.", "For the W interstitial, at the boundary: its highest hop along [11-1] moves 4 atoms at once, by 6.9 Å in all, in a cell only 9.1 Å wide, so its barrier may depend on that width.", "For the W interstitial, in the perfect crystal: its route in any direction passes a form with an atom on another element's site, and such routes weren't sought systematically."]}, "run_times": ["search for forms and paths on the learned potential PET-MAD (169 atoms): 8,498 s on 16 vCPUs (AMD EPYC).", "r²SCAN relaxations of forms, paths and saddles in the DFT code, 52 runs (82 to 169 atoms): 37 to 11,329 s each on 8 vCPUs (AMD EPYC, AMD EPYC 9755, Intel Xeon).", "search for forms and paths on the learned potential PET-MAD, 17 runs (82 to 169 atoms): 5 to 2,217 s each on 8 vCPUs (AMD EPYC, Intel Xeon).", "r²SCAN single point, with a search for lower electronic states, in the DFT code, 21 runs (169 atoms): 352 to 1,306 s each on 16 vCPUs (AMD EPYC, AMD EPYC 9755, Intel Xeon).", "PBEsol stresses of the perfect crystal, for its lattice, in the DFT code (3 atoms): 22 s on 16 vCPUs (AMD EPYC).", "PBEsol single point, with a search for lower electronic states, in the DFT code, 5 runs (169 to 433 atoms): 19 to 29 s each on one H100.", "RPBE stresses of the perfect crystal, for its lattice, in the DFT code (3 atoms): 25 s on 16 vCPUs (AMD EPYC).", "RPBE single point, with a search for lower electronic states, in the DFT code, 5 runs (169 to 433 atoms): 22 to 31 s each on one H100.", "r²SCAN single point, with a search for lower electronic states, in the DFT code (168 atoms): 41 s on one H200.", "PBEsol single point, with a search for lower electronic states, in the DFT code (168 atoms): 23 s on one H200.", "RPBE single point, with a search for lower electronic states, in the DFT code (168 atoms): 29 s on one H200.", "r²SCAN single point, with a search for lower electronic states, in the DFT code, 11 runs (81 to 82 atoms): 187 to 1,083 s each on 8 vCPUs (AMD EPYC, Intel Xeon).", "PBEsol single point, with a search for lower electronic states, in the DFT code, 4 runs (81 to 82 atoms): 87 to 208 s each on 8 vCPUs (AMD EPYC, Intel Xeon).", "RPBE single point, with a search for lower electronic states, in the DFT code, 4 runs (81 to 82 atoms): 119 to 269 s each on 8 vCPUs (AMD EPYC, Intel Xeon).", "r²SCAN relaxation (82 atoms): 35 s on 8 vCPUs (AMD EPYC).", "r²SCAN relaxation (433 atoms): 20 s on one H100.", "r²SCAN single point, with a search for lower electronic states, in the DFT code, 2 runs (432 to 433 atoms): 51 to 75 s each on one H100."]}